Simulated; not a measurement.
{"material": "I4/mmm WSi₂(101) on Fddd SrN₆(011)", "family": "metals on semiconductors and insulators", "design": {"substrate": "SrN6", "film": "WSi2", "fit": 1}, "method": "One abrupt interface between two stoichiometric slabs in vacuum, at 0 K, with the film strained to the substrate. Indices are on the axes of each space group's standard setting. Each crystal was relaxed beforehand in r²SCAN+rVV10 in VASP. The learned potential PET-MAD ranked its faces and endings, and with D3 chose the arrangement, and but for magnetic metals and some other magnets set the film's thinning and inner displacements and each slab's far face, which DFT holds as they are. r²SCAN+rVV10 in our DFT code (PAW, 480 eV, dipole correction) relaxed up to 6 Å on each side of the interface, and the same atoms of each slab alone, for up to three pairs of endings. The values are those of the pair with the highest work of separation less the cost of its two cuts, which is the potential's less what the bare slabs gain in DFT. Band edges are those of the unstrained bulk crystals in HSE06, plus any spin–orbit shift from r²SCAN in VASP, lined up by the atoms' potentials in each slab's middle, and followed to the interface along any field there.", "check_against_measurements": {"summary": "The barriers were compared with published measurements on 249 pairs, whatever face was measured and with a pair's two barriers related by its measured gap, and were 0.45 eV off for electrons and 0.53 for holes (root mean square), with the largest misses on wide gaps. Their differences between two substrates under one metal beat predicting none, though for electrons only narrowly without the gaps of over 5 eV, but those between two metals on one substrate didn't: they were 0.44 eV off against 0.38, though 70% of those measured at 0.2 eV or more had the right sign. The works were compared with those of 62 pairs, mostly from liquid drops on ceramics or glass and then raised by 28% (the median by which the solid metals' calculated surface energies exceed their liquids' measured surface tensions), and were 0.76 J/m² too high on average, most of all on nitrides, SiC and diamond, and their differences were worse than predicting none (1.04 against 0.54 J/m²). The dipole is unchecked. Where two metals' barriers were calculated to differ by 0.65 eV or more, the measured difference was typically a third of that, so a ranking of metals is the calculation's, and may not hold in real contacts. The 25 electron barriers that were calculated at 0.6 eV or less, with 1.5 eV or more for holes, were 0.5 eV too low on average. About a fifth of the library was added after this comparison: most of its magnets, ordered alloys and semimetals, every crystal of over 24 atoms, and those with Pr, Nd or a noble gas. Eleven electron barriers with those metals, seven of them Cr's, were then 0.77 eV off, or 0.43 without Cr on BN, which was 2.2 eV too low. Three more were stopped unfinished.", "properties": {"electron barrier": {"bar": "missed, with an error in a change of substrate of 0.63 eV, against a bar of 0.40 and 1.31 for predicting no change", "least_change_taken_as_resolved": "0.65 eV"}, "hole barrier": {"bar": "missed, with an error in a change of substrate of 0.80 eV, against a bar of 0.40 and 1.71 for predicting no change", "least_change_taken_as_resolved": "0.8 eV"}}, "failed": {"a barrier's change between two metals on one substrate": "an error of 0.44 eV, against a bar of 0.40 and 0.38 for predicting no change", "work of separation": "an error in a change of 1.04 J/m², against a bar of 0.45 and 0.54 for predicting no change"}}, "known_limit": "Against measurements of liquid metals on crystals with a gap, this method's works of separation did worse than predicting no change. They are those of ideal, clean faces, and can be many times the measured ones, above all on diamond, SiC and nitrides. Our DFT code often warns that a k-mesh, which is shifted off Γ, lacks the crystal's symmetry. For 107 bulk crystals with that warning, the HSE06 gaps were within 0.1 eV of VASP's. Its effect on the slabs is untested.", "warnings": ["Nothing tests how far the two crystals would react in time, or whether this interface could be grown. Other faces, endings or oxygen contents can give very different values."], "substrate": {"formula": "SrN6", "space_group": "Fddd", "lattice_lengths_A": [6.105, 11.567, 11.611], "face": "(011)", "cells_in_the_ending": 1, "outer_planes_before_relaxing": "N₂, N₂ at 0.5 Å, N₂ at 1.1 Å, Sr₂ at 1.6 Å", "on_the_relaxed_bare_face": "each element's outermost atom lies at a depth of 0.0 Å for N and 1.5 Å for Sr", "hse06_gap_eV": 4.91, "r2scan_rvv10_gap_without_spin_orbit_coupling_eV": 4.04, "spin_orbit_coupling_included": true, "bare_ionisation_energy_eV": 7.14, "bare_electron_affinity_eV": 2.22}, "film": {"formula": "WSi2", "space_group": "I4/mmm", "lattice_lengths_A": [3.204, 3.204, 7.795], "face": "(101)", "cells_in_the_ending": 1, "outer_planes_before_relaxing": "Si, W at 1.0 Å, Si at 2.0 Å, Si at 3.0 Å", "on_the_relaxed_bare_face": "each element's outermost atom lies at a depth of 0.0 Å for Si and 1.1 Å for W", "note": "The lattice lengths are the unstrained crystal's, and the bare levels the strained film's.", "bare_work_function_eV": 5.12}, "fit": "4 cells of WSi₂(101) on 1 of SrN₆(011), with [010] along [100], in 50.0 Å² and 118 atoms; the film is strained by −2.8% and −4.7% in the plane and +2.3% along its normal", "values": {"electron_barrier_eV": 1.59, "hole_barrier_eV": 3.33, "work_of_separation_J_per_m2": 0.29, "shortest_distance_across_A": 2.12, "interface_dipole_eV": 1.31}, "standard_errors": {}, "definitions": {"electron_barrier_eV": "The substrate's conduction edge less the Fermi level.", "hole_barrier_eV": "The Fermi level less the substrate's valence edge.", "work_of_separation_J_per_m2": "The energy to part the interface into two relaxed slabs, with the film still strained.", "shortest_distance_across_A": "The shortest distance between an atom of the substrate and one of the film.", "interface_dipole_eV": "How far joining raises the film's levels against the substrate's, from where a common vacuum level puts them."}, "search": ["the learned potential PET-MAD, with D3's dispersion, relaxed 32 placings, and has a work of separation of 0.46 J/m² for this one", "SrN₆ ends, before relaxing and in one cell of its face, in N₂, N₂ at 0.5 Å, N₂ at 1.1 Å, Sr₂ at 1.6 Å", "WSi₂ ends, before relaxing and in one cell of its face, in Si, W at 1.0 Å, Si at 2.0 Å, Si at 3.0 Å"], "other_endings": [], "bonding": "shortest distance across 2.12 Å (Si–N, the film's atom first); contacts within 1.17 times their covalent radii and 0.7 Å of both atoms' shortest: Si–N 4.0 per nm² at 2.12 Å", "structure": {"cell_A": [[6.105, 0.0, 0.0], [0.0, 8.195, 0.0], [0.0, 0.0, 46.08]], "symbols": "N N N N N N Sr Sr N N N N N N N N N N N N Sr Sr N N N N N N N N N N N N Sr Sr N N N N N N N N N N N N Sr Sr N N N N N N N N N N N N Sr Sr N N N N N N Si W Si Si W Si Si W Si Si W Si Si W Si Si W Si Si W Si Si W Si Si W Si Si W Si Si W Si Si W Si Si W Si Si W Si Si W Si Si W Si", "substrate_atoms": 70, "positions_from_the_learned_potential_A": [[0.57, 3.42, 6.8], [0.95, 7.52, 6.81], [1.55, 2.92, 7.15], [6.08, 7.01, 7.16], [2.57, 2.42, 7.52], [5.06, 6.51, 7.52], [4.59, 3.97, 8.29], [3.03, 8.06, 8.28], [5.19, 1.39, 8.77], [2.43, 5.48, 8.77], [6.1, 0.88, 9.3], [1.53, 4.98, 9.3], [0.91, 0.36, 9.82], [0.62, 4.45, 9.82], [3.69, 7.64, 10.83], [3.94, 3.55, 10.83], [4.58, 7.1, 11.36], [3.05, 3.01, 11.36], [5.47, 6.59, 11.92], [2.16, 2.49, 11.92], [1.53, 8.15, 12.38], [6.1, 4.05, 12.38], [2.16, 5.61, 12.85], [5.47, 1.51, 12.85], [3.05, 5.08, 13.41], [4.58, 0.98, 13.41], [3.94, 4.52, 13.94], [3.69, 0.42, 13.94], [0.64, 3.6, 14.92], [0.89, 7.69, 14.92], [1.53, 3.04, 15.46], [6.1, 7.14, 15.46], [2.41, 2.51, 16.02], [5.22, 6.6, 16.02], [4.58, 4.07, 16.48], [3.05, 8.16, 16.48], [5.22, 1.53, 16.95], [2.41, 5.63, 16.95], [6.1, 1.0, 17.51], [1.53, 5.09, 17.51], [0.89, 0.44, 18.04], [0.64, 4.54, 18.04], [3.69, 7.71, 19.02], [3.94, 3.61, 19.02], [4.58, 7.15, 19.56], [3.05, 3.05, 19.56], [5.47, 6.62, 20.11], [2.16, 2.52, 20.11], [1.53, 8.18, 20.58], [6.1, 4.08, 20.58], [2.15, 5.63, 21.11], [5.48, 1.53, 21.09], [3.05, 5.12, 21.65], [4.58, 1.03, 21.64], [3.96, 4.58, 22.16], [3.67, 0.49, 22.17], [0.59, 3.65, 23.26], [0.92, 7.77, 23.26], [1.52, 3.14, 23.75], [6.1, 7.24, 23.75], [2.45, 2.65, 24.28], [5.18, 6.74, 24.27], [4.5, 4.21, 24.65], [3.12, 0.11, 24.65], [5.38, 1.66, 25.3], [2.24, 5.76, 25.29], [0.21, 1.2, 25.81], [1.31, 5.3, 25.8], [1.16, 0.69, 26.31], [0.37, 4.78, 26.31], [3.06, 5.85, 39.28], [3.06, 3.51, 38.25], [1.53, 5.28, 37.34], [3.06, 7.01, 36.32], [3.05, 4.67, 35.28], [1.53, 6.43, 34.29], [1.53, 4.1, 33.29], [3.05, 5.86, 32.29], [3.06, 3.52, 31.27], [1.54, 5.25, 30.24], [4.58, 2.92, 29.33], [3.11, 4.66, 28.3], [1.53, 1.75, 39.28], [1.53, 7.61, 38.25], [0.0, 1.18, 37.34], [1.53, 2.92, 36.32], [1.53, 0.57, 35.28], [0.0, 2.34, 34.29], [0.0, 0.0, 33.29], [1.53, 1.77, 32.29], [1.52, 7.62, 31.25], [6.1, 1.16, 30.24], [3.06, 7.02, 29.33], [1.49, 0.57, 28.26], [0.0, 5.85, 39.28], [0.0, 3.51, 38.25], [4.58, 5.28, 37.34], [0.0, 7.01, 36.32], [0.0, 4.67, 35.28], [4.58, 6.43, 34.29], [4.58, 4.1, 33.29], [0.0, 5.86, 32.29], [0.01, 3.53, 31.25], [4.57, 5.25, 30.26], [1.55, 2.91, 29.35], [0.05, 4.66, 28.25], [4.58, 1.75, 39.28], [4.58, 7.61, 38.25], [3.06, 1.18, 37.34], [4.58, 2.92, 36.32], [4.58, 0.57, 35.28], [3.05, 2.34, 34.29], [3.05, 0.0, 33.29], [4.58, 1.77, 32.29], [4.58, 7.62, 31.27], [3.07, 1.15, 30.26], [6.09, 7.01, 29.35], [4.53, 0.56, 28.3]], "relaxed_positions_A": [[0.57, 3.42, 6.8], [0.95, 7.52, 6.81], [1.55, 2.92, 7.15], [6.08, 7.01, 7.16], [2.57, 2.42, 7.52], [5.06, 6.51, 7.52], [4.59, 3.97, 8.29], [3.03, 8.06, 8.28], [5.19, 1.39, 8.77], [2.43, 5.48, 8.77], [6.1, 0.88, 9.3], [1.53, 4.98, 9.3], [0.91, 0.36, 9.82], [0.62, 4.45, 9.82], [3.69, 7.64, 10.83], [3.94, 3.55, 10.83], [4.58, 7.1, 11.36], [3.05, 3.01, 11.36], [5.47, 6.59, 11.92], [2.16, 2.49, 11.92], [1.53, 8.15, 12.38], [6.1, 4.05, 12.38], [2.16, 5.61, 12.85], [5.47, 1.51, 12.85], [3.05, 5.08, 13.41], [4.58, 0.98, 13.41], [3.94, 4.52, 13.94], [3.69, 0.42, 13.94], [0.64, 3.6, 14.92], [0.89, 7.69, 14.92], [1.53, 3.04, 15.46], [6.1, 7.14, 15.46], [2.41, 2.51, 16.02], [5.22, 6.6, 16.02], [4.58, 4.07, 16.48], [3.05, 8.16, 16.48], [5.22, 1.53, 16.95], [2.41, 5.63, 16.95], [6.1, 1.0, 17.51], [1.53, 5.09, 17.51], [0.89, 0.44, 18.04], [0.64, 4.54, 18.04], [3.69, 7.71, 19.02], [3.94, 3.61, 19.02], [4.58, 7.15, 19.56], [3.05, 3.05, 19.56], [5.47, 6.62, 20.11], [2.16, 2.52, 20.11], [1.53, 8.18, 20.58], [6.1, 4.08, 20.58], [2.17, 5.64, 21.03], [5.46, 1.54, 21.03], [3.05, 5.11, 21.6], [4.59, 1.01, 21.6], [3.93, 4.56, 22.14], [3.7, 0.46, 22.14], [0.6, 3.62, 23.11], [0.92, 7.72, 23.12], [1.51, 3.07, 23.61], [6.12, 7.17, 23.61], [2.42, 2.54, 24.13], [5.21, 6.64, 24.13], [4.49, 4.11, 24.68], [3.14, 0.01, 24.68], [5.29, 1.6, 25.11], [2.34, 5.69, 25.11], [0.16, 1.13, 25.57], [1.37, 5.22, 25.57], [1.08, 0.62, 26.09], [0.45, 4.71, 26.08], [3.05, 5.82, 39.23], [3.05, 3.48, 38.19], [1.53, 5.25, 37.28], [3.05, 6.98, 36.26], [3.05, 4.64, 35.23], [1.53, 6.4, 34.24], [1.52, 4.07, 33.21], [3.05, 5.83, 32.22], [3.05, 3.5, 31.18], [1.53, 5.26, 30.14], [4.59, 2.91, 29.21], [3.07, 4.63, 28.21], [1.53, 1.72, 39.23], [1.53, 7.58, 38.19], [0.0, 1.15, 37.28], [1.53, 2.89, 36.26], [1.52, 0.54, 35.23], [-0.0, 2.31, 34.24], [-0.0, -0.03, 33.21], [1.52, 1.74, 32.23], [1.52, 7.61, 31.18], [6.1, 1.16, 30.14], [3.04, 7.01, 29.21], [1.47, 0.54, 28.17], [0.0, 5.82, 39.23], [0.0, 3.48, 38.19], [4.58, 5.25, 37.28], [0.0, 6.98, 36.26], [-0.0, 4.64, 35.23], [4.58, 6.4, 34.24], [4.58, 4.07, 33.22], [-0.0, 5.84, 32.23], [-0.0, 3.51, 31.18], [4.57, 5.26, 30.13], [1.54, 2.9, 29.25], [0.05, 4.64, 28.17], [4.58, 1.72, 39.23], [4.58, 7.58, 38.19], [3.05, 1.15, 37.28], [4.58, 2.89, 36.26], [4.58, 0.54, 35.23], [3.05, 2.31, 34.24], [3.05, -0.03, 33.22], [4.58, 1.74, 32.22], [4.57, 7.6, 31.18], [3.06, 1.16, 30.13], [6.09, 7.0, 29.25], [4.56, 0.53, 28.21]], "largest_force_eV_per_A": 0.07}, "run_times": ["structure search with the learned potential PET-MAD and D3 (118 atoms): 550 s on 16 vCPUs (AMD EPYC).", "r²SCAN+rVV10 potentials and edges of a bulk crystal in our DFT code (14 atoms): 7 s on 16 vCPUs (AMD EPYC).", "HSE06 band edges of a bulk crystal in our DFT code (14 atoms): 13 s on 16 vCPUs (AMD EPYC).", "r²SCAN+rVV10 relaxation of a slab in our DFT code, 3 runs (48 to 118 atoms): 76 to 574 s each on 16 vCPUs (Intel Xeon).", "r²SCAN+rVV10 single point of a slab in our DFT code, 3 runs (48 to 118 atoms): 38 to 232 s each on 16 vCPUs (Intel Xeon)."]}